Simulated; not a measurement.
{"material": "R3c BiFeO₃(11-20) on P6₃/m Si₃N₄(10-10)", "family": "junctions of semiconductors and insulators", "design": {"substrate": "Si3N4", "film": "BiFeO3", "fit": 1}, "method": "One abrupt interface between two stoichiometric slabs in vacuum, at 0 K, with the film strained to the substrate. Indices are on the axes of each space group's standard setting. Each crystal was relaxed beforehand in r²SCAN+rVV10 in VASP. The learned potential PET-MAD ranked its faces and endings, and with D3 chose the arrangement, and but for magnetic metals and some other magnets set the film's thinning and inner displacements and each slab's far face, which DFT holds as they are. r²SCAN+rVV10 in our DFT code (PAW, 480 eV, dipole correction) relaxed up to 6 Å on each side of the interface, and the same atoms of each slab alone, for up to three pairs of endings. The values are those of the pair whose joined cell has the lowest energy in that DFT, once their unlike far faces are allowed for. The joined cells have the same atoms, and what one far face costs more than another is taken from single points of the same method, on slabs as wide as one repeat of the ending, which have those far faces, as the potential relaxed them, under the same top. Band edges are those of the unstrained bulk crystals in HSE06, plus any spin–orbit shift, lined up by the atoms' potentials in each slab's middle, and followed to the interface along any field there.", "check_against_measurements": {"summary": "The valence offsets were compared with published measurements on 103 pairs, whatever face was measured, and the conduction offsets on 40, many of them derived from measured gaps. They were 0.91 and 0.93 eV off (root mean square). Half of the valence offsets were within 0.38 eV, but 19 missed by over 1 eV, and the worst by 3.9 eV. Sorted afterwards, those with a face that is said to be made neutral by a partly filled plane, or with a warning of a field, did no better than predicting no change, and those with a gap of over 6 eV were about 1.2 eV off. The work and the dipole are unchecked. About a fifth of the library was added after this comparison: most of its magnets, ordered alloys and semimetals, every crystal of over 24 atoms, and those with Pr, Nd or a noble gas.", "properties": {"valence offset": {"bar": "missed, with a mean error in a change of 0.92 eV, against a bar of 0.35 and 1.76 for predicting no change", "least_change_taken_as_resolved": "0.95 eV"}, "conduction offset": {"bar": "missed, with a mean error in a change of 0.70 eV, against a bar of 0.35 and 1.42 for predicting no change", "least_change_taken_as_resolved": "0.95 eV"}}}, "known_limit": "Our DFT code often warns that a k-mesh, which is shifted off Γ, lacks the crystal's symmetry. For 107 bulk crystals with that warning, the HSE06 gaps were within 0.1 eV of VASP's. Its effect on the slabs is untested.", "warnings": ["HSE06 can miss a magnet's gap by over 1 eV. It makes those of iron(III)'s and chromium(III)'s oxides too wide, and those of manganese(II)'s compounds too narrow.", "Nothing tests how far the two crystals would react in time, or whether this interface could be grown. Other faces, endings or oxygen contents can give very different values."], "caution": "Some of these results are doubtful; see the notes after them.", "substrate": {"formula": "Si3N4", "space_group": "P6_3/m", "lattice_lengths_A": [7.597, 7.597, 2.903], "face": "(10-10)", "cells_in_the_ending": 1, "outer_planes_before_relaxing": "Si, N₃ at 0.6 Å, Si at 1.1 Å, Si at 1.5 Å", "on_the_relaxed_bare_face": "each element's outermost atom lies at a depth of 0.0 Å for N and 0.1 Å for Si", "hse06_gap_eV": 5.78, "r2scan_rvv10_gap_without_spin_orbit_coupling_eV": 4.97, "spin_orbit_coupling_included": false, "bare_ionisation_energy_eV": 7.52, "bare_electron_affinity_eV": 1.74}, "film": {"formula": "BiFeO3", "space_group": "R3c", "lattice_lengths_A": [5.558, 5.558, 13.717], "face": "(11-20)", "cells_in_the_ending": 1, "outer_planes_before_relaxing": "O, O at 0.4 Å, O at 1.3 Å, Bi₂Fe₂ at 1.7 Å (the cut goes through a plane of O₂, and leaves it partly filled, with O)", "on_the_relaxed_bare_face": "each element's outermost atom lies at a depth of 0.0 Å for O, 0.6 Å for Bi and 1.1 Å for Fe", "space_group_note": "The group is that without the spins. The cell was relaxed in a magnetic order of lower symmetry.", "note": "The lattice lengths are the unstrained crystal's, and the bare levels the strained film's.", "hse06_gap_eV": 3.37, "r2scan_rvv10_gap_without_spin_orbit_coupling_eV": 1.89, "spin_orbit_coupling_included": false, "bare_ionisation_energy_eV": null, "bare_electron_affinity_eV": null}, "fit": "1 cell of BiFeO₃(11-20) on 2 of Si₃N₄(10-10), with [1-10-1] along [0001], in 44.1 Å² and 154 atoms; the film is strained by +3.9% and −3.6% in the plane and +0.6% along its normal", "values": {"valence_offset_eV": -0.78, "conduction_offset_eV": -3.19, "work_of_separation_J_per_m2": null, "shortest_distance_across_A": 1.64, "interface_dipole_eV": null, "alignment": "staggered (type II), with the lower conduction edge in BiFeO₃ and the higher valence edge in Si₃N₄"}, "standard_errors": {"valence_offset_eV": 0.07, "conduction_offset_eV": 0.07, "interface_dipole_eV": null}, "definitions": {"valence_offset_eV": "The film's valence edge less the substrate's.", "conduction_offset_eV": "The film's conduction edge less the substrate's.", "work_of_separation_J_per_m2": "The energy to part the interface into two relaxed slabs, with the film still strained.", "shortest_distance_across_A": "The shortest distance between an atom of the substrate and one of the film.", "interface_dipole_eV": "How far joining raises the film's levels against the substrate's, from where a common vacuum level puts them.", "standard_errors": "Rough allowances for tied endings, a field in a slab, charge in r²SCAN's bands or a semimetal's gap on the k-mesh. They aren't statistical, and leave out the method's own error."}, "search": ["Si₃N₄ ends, before relaxing and in one cell of its face, in Si, N₃ at 0.6 Å, Si at 1.1 Å, Si at 1.5 Å", "BiFeO₃ ends, before relaxing and in one cell of its face, in O, O at 0.4 Å, O at 1.3 Å, Bi₂Fe₂ at 1.7 Å (the cut goes through a plane of O₂, and leaves it partly filled, with O)", "the potential has no spin, and was given Ga in place of Fe"], "other_endings": null, "bonding": "shortest distance across 1.64 Å (O–Si, the film's atom first); contacts within 1.17 times their covalent radii and 0.7 Å of both atoms' shortest: O–Si 4.5 per nm² at 1.64–1.65 Å, Bi–N 4.5 per nm² at 2.18–2.22 Å", "magnetism": ["bulk BiFeO₃ is antiferromagnetic, with 4.0 µB on Fe, which came lowest from 6 collinear starts in VASP's r²SCAN before it was relaxed, by 89 meV for each magnetic atom; longer and non-collinear orders weren't tried, and the real crystal's may differ", "in our DFT code's spheres, which differ from VASP's, its magnetic atoms nearest the interface have 3.4 to 3.6 µB on Fe, against 3.5 to 3.7 µB on Fe at the bare face; inside the slab they have 3.7 µB on Fe", "BiFeO₃'s cells are counted as magnetic ones, and its slab's moments needn't cancel", "BiFeO₃'s edges leave out spin–orbit coupling", "with spins started as in the bulk, the joined cell has −0.1 µB, and its parts 0.0"], "moments_of_the_structures_atoms_bohr_magnetons": [0.0, -0.0, 0.0, -0.0, -0.0, -0.0, -0.0, 0.0, 0.0, 0.0, -0.0, 0.0, -0.0, -0.0, 0.0, -0.0, -0.0, -0.0, -0.0, -0.0, -0.0, -0.0, -0.0, -0.0, -0.0, -0.0, -0.0, -0.0, -0.0, -0.0, -0.0, -0.0, -0.0, -0.0, -0.0, -0.0, -0.0, -0.0, -0.0, 0.0, -0.0, -0.0, 0.0, -0.0, 0.0, -0.0, -0.0, -0.0, -0.0, 0.0, 0.0, 0.0, -0.0, 0.0, -0.0, -0.0, 0.0, -0.0, -0.0, -0.0, -0.0, -0.0, -0.0, -0.0, -0.0, -0.0, -0.0, -0.0, -0.0, -0.0, -0.0, -0.0, -0.0, -0.0, -0.0, -0.0, -0.0, -0.0, -0.0, -0.0, 0.0, -0.0, -0.0, -0.0, 0.29, -0.2, -0.13, -0.0, 0.0, 3.4, -3.56, 0.04, 0.16, 0.1, -0.16, -0.08, -0.02, -0.0, 0.0, 3.68, -3.7, 0.03, 0.12, 0.07, -0.1, -0.08, -0.03, -0.0, 0.0, 3.71, -3.72, 0.03, 0.09, 0.09, -0.1, -0.09, -0.03, -0.0, 0.0, 3.71, -3.71, 0.03, 0.1, 0.09, -0.1, -0.09, -0.04, -0.0, 0.0, 3.71, -3.72, 0.03, 0.11, 0.13, -0.08, -0.1, 0.0, -0.0, 0.0, 3.67, -3.65, 0.05, 0.1, 0.01, -0.07, -0.01, -0.0, 0.0, 0.0, 3.45, -3.58, -0.1, 0.15, -0.03], "structure": {"cell_A": [[5.805, 0.0, 0.0], [0.0, 7.597, 0.0], [0.0, 0.0, 53.76]], "symbols": "Si N N N Si Si N N Si Si N N N Si Si N N N Si Si N N Si Si N N N Si Si N N N Si Si N N Si Si N N N Si Si N N N Si Si N N Si Si N N N Si Si N N N Si Si N N Si Si N N N Si Si N N N Si Si N N Si Si N N N Si O O O Bi Bi Fe Fe O O O O O O Bi Bi Fe Fe O O O O O O Bi Bi Fe Fe O O O O O O Bi Bi Fe Fe O O O O O O Bi Bi Fe Fe O O O O O O Bi Bi Fe Fe O O O O O O Bi Bi Fe Fe O O O", "substrate_atoms": 84, "positions_from_the_learned_potential_A": [[0.72, 7.37, 7.54], [2.18, 3.79, 7.37], [2.18, 6.57, 7.48], [0.73, 1.39, 7.67], [2.18, 2.33, 8.07], [2.18, 5.01, 8.44], [0.73, 5.27, 9.39], [2.18, 2.35, 9.83], [0.73, 2.41, 10.77], [0.72, 5.4, 11.13], [2.18, 6.23, 11.57], [0.73, 1.01, 11.79], [0.73, 3.8, 11.8], [2.18, 0.22, 12.28], [0.73, 3.58, 13.52], [2.18, 7.6, 14.0], [2.18, 2.78, 14.02], [0.73, 5.17, 14.22], [2.18, 6.0, 14.67], [2.18, 1.38, 15.04], [0.73, 1.41, 15.99], [2.18, 6.19, 16.39], [0.73, 6.22, 17.34], [0.73, 1.59, 17.71], [2.18, 2.43, 18.16], [0.73, 4.82, 18.36], [0.73, 0.0, 18.38], [2.18, 4.01, 18.86], [0.73, 7.38, 20.1], [2.18, 3.81, 20.57], [2.17, 6.58, 20.59], [0.73, 1.38, 20.76], [2.18, 2.21, 21.22], [2.17, 5.18, 21.63], [0.73, 5.21, 22.59], [2.18, 2.36, 22.94], [0.74, 2.38, 23.89], [0.73, 5.31, 24.35], [2.18, 6.17, 24.78], [0.75, 0.96, 24.9], [0.69, 3.7, 24.95], [2.19, 0.17, 25.43], [3.63, 7.37, 7.54], [5.08, 3.79, 7.37], [5.08, 6.57, 7.48], [3.63, 1.39, 7.67], [5.08, 2.33, 8.07], [5.08, 5.01, 8.44], [3.63, 5.27, 9.39], [5.08, 2.35, 9.83], [3.63, 2.41, 10.77], [3.63, 5.4, 11.13], [5.08, 6.23, 11.57], [3.63, 1.01, 11.79], [3.63, 3.8, 11.8], [5.08, 0.22, 12.28], [3.63, 3.58, 13.52], [5.08, 7.6, 14.0], [5.08, 2.78, 14.02], [3.63, 5.17, 14.22], [5.08, 6.0, 14.67], [5.08, 1.38, 15.04], [3.63, 1.41, 15.99], [5.08, 6.19, 16.39], [3.63, 6.22, 17.34], [3.63, 1.59, 17.71], [5.08, 2.43, 18.16], [3.63, 4.82, 18.36], [3.63, 0.0, 18.38], [5.08, 4.01, 18.86], [3.63, 7.38, 20.1], [5.08, 3.8, 20.58], [5.08, 6.58, 20.59], [3.63, 1.38, 20.76], [5.08, 2.2, 21.23], [5.08, 5.18, 21.63], [3.63, 5.24, 22.56], [5.08, 2.31, 22.94], [3.62, 2.4, 23.9], [3.62, 5.32, 24.3], [5.07, 6.15, 24.81], [3.64, 0.97, 24.91], [3.63, 3.76, 24.91], [5.1, 0.17, 25.39], [4.16, 4.76, 46.39], [4.11, 0.36, 46.22], [0.81, 2.18, 45.89], [2.89, 2.42, 45.41], [3.08, 6.33, 45.21], [5.69, 4.66, 45.49], [5.77, 0.59, 45.47], [0.7, 6.35, 45.54], [2.54, 0.88, 43.95], [5.28, 3.94, 43.87], [2.34, 3.94, 43.85], [5.47, 0.73, 43.63], [4.11, 6.17, 42.97], [0.52, 6.43, 42.45], [0.62, 2.62, 42.54], [3.78, 0.62, 42.55], [3.74, 4.27, 42.58], [4.18, 2.43, 42.06], [5.76, 4.57, 41.32], [2.49, 0.12, 41.2], [5.41, 0.18, 41.02], [2.84, 4.45, 40.89], [1.33, 2.4, 40.07], [3.55, 2.62, 39.7], [3.55, 6.42, 39.74], [0.97, 4.34, 39.72], [0.97, 0.54, 39.71], [1.33, 6.2, 39.37], [2.84, 0.65, 38.54], [5.41, 3.98, 38.41], [2.51, 3.98, 38.23], [5.74, 0.65, 38.1], [4.23, 6.2, 37.28], [0.65, 6.41, 36.9], [0.65, 2.62, 36.95], [3.88, 0.54, 36.93], [3.87, 4.33, 36.92], [4.23, 2.4, 36.57], [5.74, 4.45, 35.75], [2.51, 0.18, 35.62], [5.41, 0.18, 35.44], [2.84, 4.45, 35.3], [1.33, 2.4, 34.48], [3.55, 2.62, 34.11], [3.55, 6.42, 34.15], [0.97, 4.34, 34.13], [0.97, 0.54, 34.12], [1.33, 6.2, 33.78], [2.84, 0.65, 32.95], [5.48, 3.97, 32.84], [2.57, 3.98, 32.6], [5.75, 0.67, 32.52], [4.19, 6.27, 31.54], [0.56, 6.3, 31.37], [0.51, 2.55, 31.46], [3.65, 0.56, 31.28], [3.71, 4.29, 31.09], [4.21, 2.34, 31.04], [5.55, 4.45, 30.24], [2.67, 0.25, 29.72], [5.72, 7.5, 29.57], [2.58, 4.74, 29.67], [1.02, 2.47, 28.33], [5.1, 3.27, 26.57], [4.12, 6.54, 28.37], [1.05, 4.21, 28.86], [1.25, 0.69, 28.49], [2.24, 0.02, 27.07], [0.08, 5.04, 27.54], [5.2, 0.26, 27.03]], "relaxed_positions_A": [[0.72, 7.37, 7.54], [2.18, 3.79, 7.37], [2.18, 6.57, 7.48], [0.73, 1.39, 7.67], [2.18, 2.33, 8.07], [2.18, 5.01, 8.44], [0.73, 5.27, 9.39], [2.18, 2.35, 9.83], [0.73, 2.41, 10.77], [0.72, 5.4, 11.13], [2.18, 6.23, 11.57], [0.73, 1.01, 11.79], [0.73, 3.8, 11.8], [2.18, 0.22, 12.28], [0.73, 3.58, 13.52], [2.18, 7.6, 14.0], [2.18, 2.78, 14.02], [0.73, 5.17, 14.22], [2.18, 6.0, 14.67], [2.18, 1.38, 15.04], [0.73, 1.41, 15.99], [2.18, 6.19, 16.39], [0.73, 6.22, 17.34], [0.73, 1.59, 17.71], [2.18, 2.43, 18.16], [0.73, 4.82, 18.36], [0.73, 0.0, 18.38], [2.18, 4.01, 18.86], [0.73, 7.38, 20.1], [2.18, 3.81, 20.58], [2.18, 6.58, 20.59], [0.73, 1.38, 20.77], [2.18, 2.21, 21.22], [2.18, 5.19, 21.63], [0.73, 5.21, 22.59], [2.19, 2.36, 22.95], [0.75, 2.38, 23.89], [0.73, 5.31, 24.34], [2.18, 6.16, 24.78], [0.76, 0.97, 24.91], [0.7, 3.71, 24.96], [2.21, 0.16, 25.43], [3.63, 7.37, 7.54], [5.08, 3.79, 7.37], [5.08, 6.57, 7.48], [3.63, 1.39, 7.67], [5.08, 2.33, 8.07], [5.08, 5.01, 8.44], [3.63, 5.27, 9.39], [5.08, 2.35, 9.83], [3.63, 2.41, 10.77], [3.63, 5.4, 11.13], [5.08, 6.23, 11.57], [3.63, 1.01, 11.79], [3.63, 3.8, 11.8], [5.08, 0.22, 12.28], [3.63, 3.58, 13.52], [5.08, 7.6, 14.0], [5.08, 2.78, 14.02], [3.63, 5.17, 14.22], [5.08, 6.0, 14.67], [5.08, 1.38, 15.04], [3.63, 1.41, 15.99], [5.08, 6.19, 16.39], [3.63, 6.22, 17.34], [3.63, 1.59, 17.71], [5.08, 2.43, 18.16], [3.63, 4.82, 18.36], [3.63, 0.0, 18.38], [5.08, 4.01, 18.86], [3.63, 7.38, 20.1], [5.08, 3.8, 20.58], [5.08, 6.58, 20.6], [3.63, 1.38, 20.76], [5.09, 2.2, 21.23], [5.09, 5.18, 21.63], [3.63, 5.23, 22.56], [5.09, 2.32, 22.95], [3.63, 2.39, 23.9], [3.63, 5.33, 24.3], [5.08, 6.15, 24.82], [3.67, 0.97, 24.92], [3.64, 3.76, 24.93], [5.13, 0.17, 25.42], [4.13, 4.76, 46.39], [4.08, 0.37, 46.21], [0.77, 2.19, 45.88], [2.86, 2.42, 45.41], [3.05, 6.33, 45.21], [5.66, 4.67, 45.49], [5.74, 0.6, 45.47], [0.66, 6.35, 45.54], [2.51, 0.88, 43.95], [5.25, 3.94, 43.87], [2.31, 3.95, 43.85], [5.43, 0.73, 43.62], [4.08, 6.18, 42.97], [0.49, 6.43, 42.45], [0.59, 2.62, 42.54], [3.74, 0.62, 42.55], [3.71, 4.27, 42.58], [4.15, 2.43, 42.06], [5.73, 4.57, 41.32], [2.46, 0.13, 41.2], [5.38, 0.19, 41.02], [2.81, 4.45, 40.89], [1.3, 2.4, 40.07], [3.52, 2.62, 39.69], [3.52, 6.42, 39.74], [0.94, 4.34, 39.72], [0.94, 0.54, 39.71], [1.3, 6.2, 39.37], [2.81, 0.65, 38.54], [5.38, 3.99, 38.41], [2.48, 3.98, 38.23], [5.71, 0.66, 38.1], [4.2, 6.2, 37.27], [0.62, 6.42, 36.9], [0.62, 2.62, 36.95], [3.85, 0.54, 36.93], [3.84, 4.34, 36.92], [4.2, 2.41, 36.57], [5.71, 4.45, 35.75], [2.48, 0.19, 35.62], [5.38, 0.19, 35.43], [2.81, 4.45, 35.3], [1.3, 2.4, 34.48], [3.52, 2.62, 34.1], [3.52, 6.42, 34.15], [0.94, 4.34, 34.13], [0.94, 0.54, 34.12], [1.3, 6.2, 33.78], [2.81, 0.65, 32.95], [5.41, 3.92, 32.84], [2.51, 3.95, 32.61], [5.69, 0.67, 32.49], [4.19, 6.22, 31.65], [0.56, 6.33, 31.38], [0.5, 2.56, 31.43], [3.72, 0.54, 31.26], [3.73, 4.3, 31.13], [4.2, 2.36, 30.98], [5.61, 4.49, 30.23], [2.56, 0.22, 29.79], [5.57, 7.52, 29.65], [2.63, 4.72, 29.68], [1.05, 2.48, 28.46], [5.09, 3.27, 26.55], [4.1, 6.53, 28.38], [1.09, 4.26, 28.83], [1.2, 0.68, 28.5], [2.28, 0.02, 27.06], [-0.02, 5.07, 27.54], [5.23, 0.25, 27.06]], "largest_force_eV_per_A": 0.049}, "notes_on_the_results": {"warnings": ["The slab of Si₃N₄ carries a field, by which its levels are put 0.42 eV higher at the interface than in its middle. The values are less sure for that.", "Alone, the slab of Si₃N₄ has states deep in its gap, as a face that isn't fully reconstructed does. Its bare levels, the dipole and the work may therefore be far from a real surface's, and so may the line-up where the crystals hardly bond.", "The slab of BiFeO₃ carries a field, by which its levels are put 0.12 eV lower at the interface than in its middle. The values are less sure for that.", "BiFeO₃'s bare levels, and so the dipole, are those of its partly filled plane, and may be far from a real surface's. So may the line-up, where the crystals hardly bond.", "The joined cell has rearranged, moving an atom of Bi in BiFeO₃ by 2.6 Å, and another search could end elsewhere.", "The crystals have begun to react or mix, and the values include that. These atoms have lost at least half of their shortest bonds to their own crystal, and are bonded to the other: 1 O of BiFeO₃ (from Fe to Si).", "Alone, the slab of BiFeO₃ has rearranged, moving an atom of O by 2.5 Å. Its bare levels are that slab's, and the work is measured against it.", "The comparison with measurements ranked the pairs of endings by their works of separation less the learned potential's costs of cutting their faces, and wasn't repeated with this ranking."], "why_null": "Values of other_endings, bare_ionisation_energy_eV, bare_electron_affinity_eV, work_of_separation_J_per_m2 and interface_dipole_eV that aren't known to be sound are left out."}, "run_times": ["structure search with the learned potential PET-MAD and D3 (154 atoms): 821 s on 16 vCPUs (Intel Xeon).", "r²SCAN+rVV10 potentials and edges of a bulk crystal in our DFT code, 2 runs (10 to 14 atoms): 7 to 40 s each on 16 vCPUs (AMD EPYC).", "HSE06 band edges of a bulk crystal in our DFT code, 2 runs (10 to 14 atoms): 12 to 28 s each on 16 vCPUs (AMD EPYC).", "r²SCAN+rVV10 relaxation of a slab in our DFT code, 7 runs (70 to 154 atoms): 111 to 2,577 s each on 16 vCPUs (AMD EPYC, Intel Xeon).", "r²SCAN+rVV10 single point of a slab in our DFT code (154 atoms): 2,543 s on 16 vCPUs (AMD EPYC).", "r²SCAN+rVV10 single point of a slab in our DFT code, 6 runs (70 to 154 atoms): 24 to 523 s each on 16 vCPUs (AMD EPYC, Intel Xeon).", "r²SCAN+rVV10 single points of two or three slabs that differ in their far faces, for the ranking, in our DFT code, 2 runs (70 atoms): 201 to 210 s each on 16 vCPUs (Intel Xeon).", "HSE06 band edges of Si₃N₄, at listed points and over the zone, in our DFT code (14 atoms): 13 s on 16 vCPUs (Intel Xeon).", "HSE06 band edges of BiFeO₃, at listed points and over the zone, in our DFT code (10 atoms): 37 s on 16 vCPUs (Intel Xeon)."]}